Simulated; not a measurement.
{"formula": "FrAuPuSe3", "space_group": "Cmcm", "property": "Bader charges", "method": {"name": "r²SCAN+rVV10, with Bader's analysis of the density", "program": "our DFT code", "known_error": "In our tests on over 100 crystals, our DFT code's and VASP's mean charges of an element differed by 0.01 e in the median, and by about 0.3 e at most, in perchlorates, where our DFT code's match a calculation with all the electrons."}, "notes": ["Sites are numbered by element in the order of the structure's list, and are given only where an element's atoms differ by 0.05 e or more.", "A Bader charge is not an oxidation state: in a salt it's usually smaller, and in an alloy it also counts how the atoms share the space.", "Our own script averages the atoms' charges, and gives any maximum of the density on a bond between two like atoms of a non-metal or metalloid to those atoms.", "The values leave out spin–orbit coupling.", "The remaining notes are on the crystal's structure and ground state.", "Nearly all the compounds of Fr from which the hull is built are copies of like elements' compounds, so a missing competing phase is likelier than usual.", "A partly filled 5f shell has several states in r²SCAN, and a calculation can end in one that is up to 0.1 eV per atom above the lowest, with another gap and another ranking of the magnetic orders.", "r²SCAN puts the filled 5f levels of plutonium too high and the empty ones too low, so the real gap may be much wider than r²SCAN's.", "r²SCAN+rVV10 can choose the wrong magnetic order, or give one to a crystal that really has none."], "caution": "The crystal's structure or ground state is in some doubt; see the notes after the results.", "structure": {"cell": {"a": 4.229, "b": 15.982, "c": 10.754}, "sites": [["Fr", "4c", 0, 0.2538, 0.25], ["Au", "4c", 0, 0.5455, 0.25], ["Pu", "4a", 0, 0, 0], ["Se", "4c", 0, 0.9422, 0.25], ["Se", "8f", 0, 0.3824, 0.5391]], "relaxed_in": "r²SCAN+rVV10", "starting_structure": "a guess, made by putting other elements into another crystal's structure, with its cell estimated from like compounds, by learned potentials and a fit to DFT's volumes"}, "values": {"mean_charges_e": {"Fr": 0.81, "Au": -0.14, "Pu": 1.79, "Se": -0.82}, "charges_of_unlike_sites_e": {"Se1": -0.76, "Se2": -0.85}, "mean_basin_volumes_Å3": {"Fr": 40.7, "Au": 23.9, "Pu": 19.7, "Se": 32.5}}, "ground_state": {"method": "r²SCAN+rVV10", "program": "our DFT code", "energy_above_hull_meV_per_atom": 0, "magnetic_order": "antiferromagnetic", "kind_of_order_is_decided_in_this_method": false}, "notes_on_the_results": {"notes": ["The remaining notes are on the crystal's structure and ground state.", "The ground state's moments on plutonium are the spins alone, without the orbital moments that spin–orbit coupling brings. The real moments on plutonium, and their order, may be quite different, or they may vanish.", "The magnetic order is undecided, since the lowest states are too close to rank with confidence.", "The ground state's band edges weren't searched for again with spin–orbit coupling, so its gap with that may be too wide."]}, "run_times": {"this_property": ["Our DFT code, r²SCAN+rVV10 single point with Bader charges (24 atoms, 60 k-points, spin-polarised): 3.8 min on 16 vCPUs (Intel Xeon)."]}}